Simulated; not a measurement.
{"series": "Crystals of Mo and Zn", "what_changes": "the composition, and with it the structure", "about": "These values are gathered from the members' own records, and the series may have further members that aren't given here. A pair of members is compared in the methods that have both. The methods disagree on it if two put it in opposite orders, each by more than any stated margin, and it's otherwise too close to tell if one is within that margin. Signs are counted likewise. A percentage is null where the mean size is within the margin. Agreement between methods doesn't show that they're right.", "quantities": [{"quantity": "the static energy of formation from the elements, in eV an atom", "methods_and_checks": ["Plane-wave PAW DFT, with no Hubbard U or spin–orbit coupling. rev-vdW-DF2 made the structures, and the other functionals are single points on those. Each energy had a search for lower electronic states, and is extrapolated to no smearing. optB88-vdW is close kin to rev-vdW-DF2, so their agreement shows little, and RPBE has no dispersion, which leaves layered and molecular crystals strained or unbound. This sort of solid hasn't been checked against measurements here."], "members": [{"member": "MoZn6 in Fm-3m (225)", "rev-vdW-DF2": -0.026, "r²SCAN+rVV10": -0.028, "optB88-vdW": -0.047, "RPBE": -0.035}, {"member": "MoZn7 in Fm-3m (225)", "rev-vdW-DF2": -0.011, "r²SCAN+rVV10": -0.015, "optB88-vdW": -0.013, "RPBE": -0.004}], "agreement": {"margin": 0.01, "all methods": {"on_each_member's_sign": {"agree": 1, "disagree": 0, "too_close_to_tell": 1}, "on_each_pair's_order": {"agree": 1, "disagree": 0}}, "r²SCAN+rVV10 against rev-vdW-DF2": {"on_each_member's_sign": {"agree": 2, "disagree": 0}, "on_each_pair's_order": {"agree": 1, "disagree": 0}, "mean_difference": -0.003, "mean_absolute_difference_as_percent_of_the_mean_size": 16.2, "mean_absolute_difference_in_changes_between_members_as_percent_of_their_mean_size": 13.3}, "optB88-vdW against rev-vdW-DF2": {"on_each_member's_sign": {"agree": 2, "disagree": 0}, "on_each_pair's_order": {"agree": 1, "disagree": 0}, "mean_difference": -0.0115, "mean_absolute_difference_as_percent_of_the_mean_size": 62.2, "mean_absolute_difference_in_changes_between_members_as_percent_of_their_mean_size": 126.7}, "RPBE against rev-vdW-DF2": {"on_each_member's_sign": {"agree": 1, "disagree": 0, "too_close_to_tell": 1}, "on_each_pair's_order": {"agree": 1, "disagree": 0}, "mean_difference": -0.001, "mean_absolute_difference_as_percent_of_the_mean_size": 43.2, "mean_absolute_difference_in_changes_between_members_as_percent_of_their_mean_size": 106.7}}}]}